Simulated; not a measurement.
{"series": "Thermal ALD on MnP-type RhSi(011) from Rh(Me-amd)(CO)2", "what_changes": "the co-reactant", "about": "These values are gathered from the members' own records, and the series may have further members that aren't given here. A pair of members is compared in the methods that have both. The methods disagree on it if two put it in opposite orders, each by more than any stated margin, and it's otherwise too close to tell if one is within that margin. Signs are counted likewise. A percentage is null where the mean size is within the margin. Agreement between methods doesn't show that they're right.", "quantities": [{"quantity": "the width of the film's window of self-limited growth up to 400 °C, in K (25 for each temperature in it)", "methods_and_checks": ["Our own mean-field simulations of thermal ALD on one face of the film, every 25 °C from 50 to 650 °C, with rate constants from plane-wave DFT: rev-vdW-DF2's structures and vibrations, and each functional's single points. Doses are 10 Pa of the precursor for 2 s and 100 Pa of each co-reactant for 10 s. optB88-vdW is close kin to rev-vdW-DF2, and RPBE has no dispersion, which can give a molecule a false barrier to landing. The model has only the film's own surface and buries free carbon only where a quantity says so, so it can miss the decomposition that ends a real window. It assumes that by-products never return, so that an uphill cycle can run, that a dose of Si or B limits itself, and that just one layer of a compound film can react in a cycle, and mixes freely. It also assumes that H and a co-reactant's own species don't crowd the precursor's, though in DFT's layers they do. Many windows rest on that, so a note gives rev-vdW-DF2's value with shared crowding where it differs. Each cycle has its own list of steps, whose choice can change a carbon-bearing precursor's growth hundreds of times, and decide whether there is any. A full layer can jam, since a step's products need their whole size in it, which can give a false lack of growth. Growth can be very sensitive to those sizes: making one residue 7% smaller cut one cycle's a hundredfold, and giving fragments that differ only in H their own sizes, in place of one, moved some onsets by over 200 K, in several functionals alike. Growth counts as the film's where it's near its composition, the precursor doesn't go on depositing with its residues, and no one foreign solid stays favoured, with over one atom a nm² of its foreign elements on the face, through all the doses (in unlimited growth, the precursor's) of the last cycle, or of most of the last ones where they swing. One usually is after some dose, so a real film may be impure. Growth doesn't count as self-limited where a longer dose of the precursor, or of a co-reactant with Al or Zn, was found to raise the deposit steeply, to several layers. All four functionals put every checked deposition from a halide, a carbonyl or RuO4 too far uphill, by about half of its enthalpy's mean size, so a lack of growth, or etching, may be false even where they agree. This model missed our pass mark against published processes (70% of each outcome right, and temperatures within 50 K, better than guessing their median and 75% in order). So did an earlier version, whose cases guided its changes. It ran at its own doses, on flat faces, and is fitted to no case, but wasn't built blind to any. Growth counted, self-limited or not, at any temperature that the paper tried, unless one foreign solid stayed favoured. The figures are rev-vdW-DF2's. Its new cases are too few for a pass. Of 6 processes that grew the metal, it grew it in 3, but all of those are just old cases with one more dose. In 6 that grew an oxide or a nitride, it grew no metal, but nothing else either. For 7 precursors, its temperatures of decomposition were a mean 219 K from the published ones (42% of the absolute temperature; +162 K with its sign), or 120 K (23%; +40 K) if their carbon can become graphite, against 85 K for guessing their median. Many of the published ones are only upper bounds, and one is disputed. On the old cases, which are no test of the changes, it grew the metal in 19 of the 24 that did (RPBE in 4, and rev-vdW-DF2 in 2 if every adsorbate crowds every other), and wrongly in 3 of the 11 that didn't. It was off by 78 K (16%; +58 K) in 18 lowest reported temperatures of growth, against 47 K for guessing, and by 267 K (50%; +255 K) in 8 of decomposition, or 126 K (24%; +37 K) with graphite, against 86 K. Temperatures outside 50 to 650 °C count as those ends, and without graphite 9 of the 15 precursors didn't decompose below 650 °C. Most of the processes that grew the metal burn the ligands of Ru, Rh or Ir, and none confirms the model's growth from a chloride, or of a silicide or an aluminide. The model also missed our pass mark on published processes for Co, Cu, Ni, Pt, W and four nitrides, with no silicide or aluminide among them. They were listed beforehand, but the model was then changed after runs on closely related cycles, and a few weren't calculated. In rev-vdW-DF2 it grew the metal in 13 of 15 that did (7 if every adsorbate crowds every other, and 4 in RPBE), though two of those were only a Cu precursor's own decomposition. The count stayed at 13 until more of nitrogen's steps were added, which made it 14, but that came after these results had been seen, so the gain is no test. It grew the metal in just 2 of 12 more that had been set aside as poorer tests. It grew a conducting nitride in 2 of 10 that did, and only from 450 °C. Of 28 that gave an oxide, another nitride or nothing, it wrongly grew the conductor in 11 (4 with that crowding), and nothing in 14. With O₂ or O₃ as the only co-reactant, all 12 processes of Co, Cu, Ni and W really gave oxides, but it gave the metal in 7. It was off by a mean 122 K (23% of the absolute temperature; +89 K with its sign) in 11 lowest reported temperatures of growth, most of all on the nitrides, against 79 K for guessing their median. In 11 temperatures of decomposition, many only bounds and none on Cu or Ni, it was off by 264 K (51%; +264 K), or 135 K (26%; +84 K) with graphite, against 66 K. Those figures count as 650 °C the 2 that didn't grow below that, and the 7 that didn't decompose (1 with graphite)."], "members": [{"member": "Si2H6", "note": "Any metal from the precursor by itself grows at this compound face's rates, though it would soon cover the face, so such growth may be false. As the precursor lands, a ligand already lets go of much of its hold on the metal, so its binding includes that, and its first barriers aren't those of the whole molecule. Whether a search finds such a form is partly chance, and can make similar precursors' binding differ by over 2 eV. The precursor's carbon has no sink in the model's main runs, so any that stays shuts the face, and limits the growth by assumption. A lack of deposition by the precursor alone, or a window's upper end, is therefore no sign that it's stable. In the other limit, if its carbon can also become graphite with no barrier, which may be too easy, the precursor alone first goes on depositing at 175 °C in rev-vdW-DF2. Only bare C atoms and chains become graphite, so any other fragments can jam the face, and delay that by over 100 K. Growth counts as self-limited at 200 °C in RPBE, though it's unlimited at a lower temperature. Only thresholds tell the two apart, so it may still rise in step with the dose.", "rev-vdW-DF2": 0.0, "r²SCAN+rVV10": 0.0, "optB88-vdW": 0.0, "RPBE": 0.0}, {"member": "Si3H8", "note": "Any metal from the precursor by itself grows at this compound face's rates, though it would soon cover the face, so such growth may be false. As the precursor lands, a ligand already lets go of much of its hold on the metal, so its binding includes that, and its first barriers aren't those of the whole molecule. Whether a search finds such a form is partly chance, and can make similar precursors' binding differ by over 2 eV. The precursor's carbon has no sink in the model's main runs, so any that stays shuts the face, and limits the growth by assumption. A lack of deposition by the precursor alone, or a window's upper end, is therefore no sign that it's stable. In the other limit, if its carbon can also become graphite with no barrier, which may be too easy, the precursor alone first goes on depositing at 175 °C in rev-vdW-DF2. Only bare C atoms and chains become graphite, so any other fragments can jam the face, and delay that by over 100 K.", "rev-vdW-DF2": 0.0, "r²SCAN+rVV10": 0.0, "optB88-vdW": 0.0, "RPBE": 0.0}, {"member": "SiCl4 and then H2", "note": "Any metal from the precursor by itself grows at this compound face's rates, though it would soon cover the face, so such growth may be false. As the precursor lands, a ligand already lets go of much of its hold on the metal, so its binding includes that, and its first barriers aren't those of the whole molecule. Whether a search finds such a form is partly chance, and can make similar precursors' binding differ by over 2 eV. The precursor's carbon has no sink in the model's main runs, so any that stays shuts the face, and limits the growth by assumption. A lack of deposition by the precursor alone, or a window's upper end, is therefore no sign that it's stable. In the other limit, if its carbon can also become graphite with no barrier, which may be too easy, the precursor alone first goes on depositing at 175 °C in rev-vdW-DF2. Only bare C atoms and chains become graphite, so any other fragments can jam the face, and delay that by over 100 K.", "rev-vdW-DF2": 0.0, "r²SCAN+rVV10": 0.0, "optB88-vdW": 0.0, "RPBE": 0.0}, {"member": "SiH2Cl2", "note": "Any metal from the precursor by itself grows at this compound face's rates, though it would soon cover the face, so such growth may be false. As the precursor lands, a ligand already lets go of much of its hold on the metal, so its binding includes that, and its first barriers aren't those of the whole molecule. Whether a search finds such a form is partly chance, and can make similar precursors' binding differ by over 2 eV. The precursor's carbon has no sink in the model's main runs, so any that stays shuts the face, and limits the growth by assumption. A lack of deposition by the precursor alone, or a window's upper end, is therefore no sign that it's stable. In the other limit, if its carbon can also become graphite with no barrier, which may be too easy, the precursor alone first goes on depositing at 175 °C in rev-vdW-DF2. Only bare C atoms and chains become graphite, so any other fragments can jam the face, and delay that by over 100 K. ", "rev-vdW-DF2": 0.0, "r²SCAN+rVV10": 0.0, "optB88-vdW": 0.0, "RPBE": 0.0}, {"member": "SiH2I2", "note": "Any metal from the precursor by itself grows at this compound face's rates, though it would soon cover the face, so such growth may be false. As the precursor lands, a ligand already lets go of much of its hold on the metal, so its binding includes that, and its first barriers aren't those of the whole molecule. Whether a search finds such a form is partly chance, and can make similar precursors' binding differ by over 2 eV. The precursor's carbon has no sink in the model's main runs, so any that stays shuts the face, and limits the growth by assumption. A lack of deposition by the precursor alone, or a window's upper end, is therefore no sign that it's stable. In the other limit, if its carbon can also become graphite with no barrier, which may be too easy, the precursor alone first goes on depositing at 175 °C in rev-vdW-DF2. Only bare C atoms and chains become graphite, so any other fragments can jam the face, and delay that by over 100 K.", "rev-vdW-DF2": 0.0, "r²SCAN+rVV10": 0.0, "optB88-vdW": 0.0, "RPBE": 0.0}, {"member": "SiH3CH3", "note": "Any metal from the precursor by itself grows at this compound face's rates, though it would soon cover the face, so such growth may be false. As the precursor lands, a ligand already lets go of much of its hold on the metal, so its binding includes that, and its first barriers aren't those of the whole molecule. Whether a search finds such a form is partly chance, and can make similar precursors' binding differ by over 2 eV. The precursor's carbon has no sink in the model's main runs, so any that stays shuts the face, and limits the growth by assumption. A lack of deposition by the precursor alone, or a window's upper end, is therefore no sign that it's stable. In the other limit, if its carbon can also become graphite with no barrier, which may be too easy, the precursor alone first goes on depositing at 175 °C in rev-vdW-DF2. Only bare C atoms and chains become graphite, so any other fragments can jam the face, and delay that by over 100 K. At 250 °C in RPBE the cycles don't settle, but swing, and their mean is given. Such swings need the model's uniform layer, and may not be real.", "rev-vdW-DF2": 0.0, "r²SCAN+rVV10": 0.0, "optB88-vdW": 0.0, "RPBE": 0.0}, {"member": "SiH3Cl", "note": "Any metal from the precursor by itself grows at this compound face's rates, though it would soon cover the face, so such growth may be false. As the precursor lands, a ligand already lets go of much of its hold on the metal, so its binding includes that, and its first barriers aren't those of the whole molecule. Whether a search finds such a form is partly chance, and can make similar precursors' binding differ by over 2 eV. The precursor's carbon has no sink in the model's main runs, so any that stays shuts the face, and limits the growth by assumption. A lack of deposition by the precursor alone, or a window's upper end, is therefore no sign that it's stable. In the other limit, if its carbon can also become graphite with no barrier, which may be too easy, the precursor alone first goes on depositing at 175 °C in rev-vdW-DF2. Only bare C atoms and chains become graphite, so any other fragments can jam the face, and delay that by over 100 K. ", "rev-vdW-DF2": 0.0, "r²SCAN+rVV10": 0.0, "optB88-vdW": 0.0, "RPBE": 0.0}, {"member": "SiH3N(CH3)2", "note": "Any metal from the precursor by itself grows at this compound face's rates, though it would soon cover the face, so such growth may be false. As the precursor lands, a ligand already lets go of much of its hold on the metal, so its binding includes that, and its first barriers aren't those of the whole molecule. Whether a search finds such a form is partly chance, and can make similar precursors' binding differ by over 2 eV. The precursor's carbon has no sink in the model's main runs, so any that stays shuts the face, and limits the growth by assumption. A lack of deposition by the precursor alone, or a window's upper end, is therefore no sign that it's stable. In the other limit, if its carbon can also become graphite with no barrier, which may be too easy, the precursor alone first goes on depositing at 175 °C in rev-vdW-DF2. Only bare C atoms and chains become graphite, so any other fragments can jam the face, and delay that by over 100 K. At 125 °C in RPBE, where no growth is given, Rh starts to deposit within 200 more cycles, though perhaps not as the pure film. A functional was run so long at one temperature at most, so growth may start late at others too. At 200 °C in RPBE the cycles don't settle, but swing, and their mean is given. Such swings need the model's uniform layer, and may not be real.", "rev-vdW-DF2": 0.0, "r²SCAN+rVV10": 0.0, "optB88-vdW": 0.0, "RPBE": 0.0}, {"member": "SiH4", "note": "Any metal from the precursor by itself grows at this compound face's rates, though it would soon cover the face, so such growth may be false. As the precursor lands, a ligand already lets go of much of its hold on the metal, so its binding includes that, and its first barriers aren't those of the whole molecule. Whether a search finds such a form is partly chance, and can make similar precursors' binding differ by over 2 eV. The precursor's carbon has no sink in the model's main runs, so any that stays shuts the face, and limits the growth by assumption. A lack of deposition by the precursor alone, or a window's upper end, is therefore no sign that it's stable. In the other limit, if its carbon can also become graphite with no barrier, which may be too easy, the precursor alone first goes on depositing at 175 °C in rev-vdW-DF2. Only bare C atoms and chains become graphite, so any other fragments can jam the face, and delay that by over 100 K.", "rev-vdW-DF2": 0.0, "r²SCAN+rVV10": 0.0, "optB88-vdW": 0.0, "RPBE": 0.0}, {"member": "SiH4 and then H2", "note": "Any metal from the precursor by itself grows at this compound face's rates, though it would soon cover the face, so such growth may be false. As the precursor lands, a ligand already lets go of much of its hold on the metal, so its binding includes that, and its first barriers aren't those of the whole molecule. Whether a search finds such a form is partly chance, and can make similar precursors' binding differ by over 2 eV. The precursor's carbon has no sink in the model's main runs, so any that stays shuts the face, and limits the growth by assumption. A lack of deposition by the precursor alone, or a window's upper end, is therefore no sign that it's stable. In the other limit, if its carbon can also become graphite with no barrier, which may be too easy, the precursor alone first goes on depositing at 175 °C in rev-vdW-DF2. Only bare C atoms and chains become graphite, so any other fragments can jam the face, and delay that by over 100 K. At 150 °C in RPBE the cycles don't settle, but swing, and their mean is given. Such swings need the model's uniform layer, and may not be real.", "rev-vdW-DF2": 0.0, "r²SCAN+rVV10": 0.0, "optB88-vdW": 0.0, "RPBE": 0.0}, {"member": "SiHCl3 and then H2", "note": "Any metal from the precursor by itself grows at this compound face's rates, though it would soon cover the face, so such growth may be false. As the precursor lands, a ligand already lets go of much of its hold on the metal, so its binding includes that, and its first barriers aren't those of the whole molecule. Whether a search finds such a form is partly chance, and can make similar precursors' binding differ by over 2 eV. The precursor's carbon has no sink in the model's main runs, so any that stays shuts the face, and limits the growth by assumption. A lack of deposition by the precursor alone, or a window's upper end, is therefore no sign that it's stable. In the other limit, if its carbon can also become graphite with no barrier, which may be too easy, the precursor alone first goes on depositing at 175 °C in rev-vdW-DF2. Only bare C atoms and chains become graphite, so any other fragments can jam the face, and delay that by over 100 K.", "rev-vdW-DF2": 0.0, "r²SCAN+rVV10": 0.0, "optB88-vdW": 0.0, "RPBE": 0.0}], "agreement": {"margin": 25.0, "all methods but RPBE": {"on_each_member's_sign": {"agree": 0, "disagree": 0, "too_close_to_tell": 11}, "on_each_pair's_order": {"agree": 0, "disagree": 0, "too_close_to_tell": 55}}, "all methods": {"on_each_member's_sign": {"agree": 0, "disagree": 0, "too_close_to_tell": 11}, "on_each_pair's_order": {"agree": 0, "disagree": 0, "too_close_to_tell": 55}}, "r²SCAN+rVV10 against rev-vdW-DF2": {"on_each_member's_sign": {"agree": 0, "disagree": 0, "too_close_to_tell": 11}, "on_each_pair's_order": {"agree": 0, "disagree": 0, "too_close_to_tell": 55}, "mean_difference": 0.0, "mean_absolute_difference_as_percent_of_the_mean_size": null, "mean_absolute_difference_in_changes_between_members_as_percent_of_their_mean_size": null}, "optB88-vdW against rev-vdW-DF2": {"on_each_member's_sign": {"agree": 0, "disagree": 0, "too_close_to_tell": 11}, "on_each_pair's_order": {"agree": 0, "disagree": 0, "too_close_to_tell": 55}, "mean_difference": 0.0, "mean_absolute_difference_as_percent_of_the_mean_size": null, "mean_absolute_difference_in_changes_between_members_as_percent_of_their_mean_size": null}, "RPBE against rev-vdW-DF2": {"on_each_member's_sign": {"agree": 0, "disagree": 0, "too_close_to_tell": 11}, "on_each_pair's_order": {"agree": 0, "disagree": 0, "too_close_to_tell": 55}, "mean_difference": 0.0, "mean_absolute_difference_as_percent_of_the_mean_size": null, "mean_absolute_difference_in_changes_between_members_as_percent_of_their_mean_size": null}}}]}